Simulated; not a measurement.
{"series": "Single impacts of Ar on hydroxylated α-Al₂O₃(0001), with 15.3 bridging OH per nm², along the normal, aimed at a point 0.1 Å from the highest Al atom", "what_changes": "the impact's energy", "about": "These values are gathered from the members' own records, and the series may have further members that aren't given here. A pair of members is compared in the methods that have both. The methods disagree on it if two put it in opposite orders, each by more than any stated margin, and it's otherwise too close to tell if one is within that margin. Signs are counted likewise. A percentage is null where the mean size is within the margin. Agreement between methods doesn't show that they're right.", "quantities": [{"quantity": "the share of its energy that the projectile takes away, in %", "methods_and_checks": ["Each value is from one trajectory of a neutral atom into a slab at rest, by Born–Oppenheimer dynamics in VASP in the functional that is named. It hasn't been checked against measurements. The periodic cells are small, which can change what leaves and the damage. Such cells were tested against much larger ones with Ar, on a learned potential. Where either cell lost an atom off its top, both lost as many in about 70%. The counts of broken bonds differed by 28% of their mean. Bonds are judged by distance."], "members": [{"member": "25 eV", "note": "In r²SCAN: The Ar is reflected, and keeps 5.27 eV (21.1% of its energy). Nothing else leaves within 205 fs. No bond is left broken or new. Its own record lists a doubt.", "r²SCAN": 21.1}, {"member": "50 eV", "note": "In r²SCAN: The Ar is reflected, and keeps 4.31 eV (8.6% of its energy). Nothing else leaves within 305 fs. No bond is left broken or new. Its own record lists a doubt.", "r²SCAN": 8.6}]}, {"quantity": "the projectile's greatest depth beneath the host's highest atom, in Å", "methods_and_checks": ["Each value is from one trajectory of a neutral atom into a slab at rest, by Born–Oppenheimer dynamics in VASP in the functional that is named. It hasn't been checked against measurements."], "members": [{"member": "25 eV", "note": "Its own record lists a doubt.", "r²SCAN": -0.47}, {"member": "50 eV", "note": "Its own record lists a doubt.", "r²SCAN": -0.07}]}, {"quantity": "the greatest kinetic energy of any of the slab's atoms, in eV", "methods_and_checks": ["Each value is from one trajectory of a neutral atom into a slab at rest, by Born–Oppenheimer dynamics in VASP in the functional that is named. It hasn't been checked against measurements."], "members": [{"member": "25 eV", "note": "Its own record lists a doubt.", "r²SCAN": 4.56}, {"member": "50 eV", "note": "Its own record lists a doubt.", "r²SCAN": 18.09}]}, {"quantity": "the potential energy at the step with the greatest force on the projectile, in eV", "methods_and_checks": ["Single points in VASP on structures from one r²SCAN trajectory for each member, counted from the slab at rest and the projectile far away. All the methods share those structures, and what an impact leaves is partly chance, so their agreement doesn't make a jump between members a trend. No such energy has been checked against a measurement."], "members": [{"member": "25 eV", "note": "Its own record lists a doubt.", "r²SCAN": 14.31, "r²SCAN+rVV10": 14.1, "PBEsol": 13.66, "RPBE": 15.37, "HSE06": 14.3}, {"member": "50 eV", "note": "Its own record lists a doubt.", "r²SCAN": 26.13, "r²SCAN+rVV10": 25.92, "PBEsol": 25.13, "RPBE": 27.06}], "agreement": {"margin": 0.2, "all methods": {"on_each_member's_sign": {"agree": 2, "disagree": 0}, "on_each_pair's_order": {"agree": 1, "disagree": 0}}, "r²SCAN+rVV10 against r²SCAN": {"on_each_member's_sign": {"agree": 2, "disagree": 0}, "on_each_pair's_order": {"agree": 1, "disagree": 0}, "mean_difference": -0.21, "mean_absolute_difference_as_percent_of_the_mean_size": 1.0, "mean_absolute_difference_in_changes_between_members_as_percent_of_their_mean_size": 0.0}, "PBEsol against r²SCAN": {"on_each_member's_sign": {"agree": 2, "disagree": 0}, "on_each_pair's_order": {"agree": 1, "disagree": 0}, "mean_difference": -0.825, "mean_absolute_difference_as_percent_of_the_mean_size": 4.1, "mean_absolute_difference_in_changes_between_members_as_percent_of_their_mean_size": 3.0}, "RPBE against r²SCAN": {"on_each_member's_sign": {"agree": 2, "disagree": 0}, "on_each_pair's_order": {"agree": 1, "disagree": 0}, "mean_difference": 0.995, "mean_absolute_difference_as_percent_of_the_mean_size": 4.9, "mean_absolute_difference_in_changes_between_members_as_percent_of_their_mean_size": 1.1}}}]}